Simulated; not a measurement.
{"formula": "YNi4Cu", "space_group": "P-6m2", "property": "plasma frequency and Fermi velocity", "method": {"name": "r²SCAN", "program": "The DFT code and BoltzTraP2 26.3.1", "known_error": "In our tests on 28 metals, its plasma frequencies missed the measured ones by 13% in the median and were mostly too high, most of all in the magnets Fe and FeSn, at 1.7 and 2.6 times the measured."}, "notes": ["BoltzTraP2 interpolated the bands from 216 irreducible k-points. The sums over the Fermi surface are at 300 K, without spin–orbit coupling. The plasma frequency is Drude's, unscreened. All electrons are taken to have one mean free path λ, which isn't calculated. Correlations that make electrons heavier are left out.", "These are the figures of the magnetic order that is given, and can change much with that order."], "caution": "The crystal's structure or ground state is in some doubt; see the notes after the results.", "structure": {"cell": {"a": 4.875, "c": 3.919}, "sites": [["Y", "1a", 0, 0, 0], ["Ni", "1c", "1/3", "2/3", 0], ["Ni", "3k", 0.4994, 0.5006, 0.5], ["Cu", "1e", "2/3", "1/3", 0]], "relaxed_in": "r²SCAN", "starting_structure": "a guess, made by putting other elements into another crystal's structure, and relaxing or resizing it with learned potentials"}, "values": {"plasma_frequency_eV": 3.73, "rms_fermi_velocity_1e5_m_per_s": 2.95, "resistivity_times_mean_free_path_1e-16_ohm_m2": 12.5, "lowest_plasma_frequency_eV": 3.57, "highest_plasma_frequency_eV": 4.02, "resistivity_times_mean_free_path_along_best_axis_1e-16_ohm_m2": 10.3, "resistivity_times_mean_free_path_along_worst_axis_1e-16_ohm_m2": 14.0, "spin_polarisation_of_current_percent": 26}, "ground_state": {"method": "r²SCAN", "program": "dft", "energy_above_hull_meV_per_atom": 2, "magnetic_order": "ferromagnetic"}, "notes_on_the_results": {"notes": ["The plasma frequency is 3.57 eV in the ab plane and 4.02 along c, with a root mean square of 3.73.", "The resistivity times λ is 14.0 × 10⁻¹⁶ Ω m² in the ab plane and 10.3 along c, with a harmonic mean of 12.5.", "The mean plasma frequency is 2.96 eV for the majority spin and 2.26 eV for the minority spin, which add in squares. In these sums the two spins have 0.18 and 0.64 states per eV and atom, with root-mean-square velocities of 4.96 and 2.03 × 10⁵ m/s. With one relaxation time, the current's spin polarisation is 26%, in favour of the majority spin.", "The remaining notes are on the crystal's structure and ground state.", "DFT often gives a metal weak moments that the real one lacks, so this one's may not be real."]}, "run_times": {"this_property": ["r²SCAN single point with band energies (6 atoms, 1,300 k-points, bands at 98 k-points, spin-polarised): 38 s on 4 vCPUs (AMD EPYC).", "r²SCAN single point with band energies, 2 runs (6 atoms, 1,300 k-points, spin-polarised): 19 s (bands at 216 k-points) and 20 s (bands at 320 k-points) on 16 vCPUs (AMD EPYC).", "BoltzTraP2, band interpolation and Boltzmann transport, 2 runs (6 atoms): 9 s (14 bands, 98 irreducible k-points) and 9 s (13 bands, 216 irreducible k-points) on 4 vCPUs (AMD EPYC).", "Together these used 14 vCPU-minutes."]}}